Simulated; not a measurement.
{"formula": "GdY3(PO4)4", "space_group": "Cm", "property": "orbital make-up of the electronic states", "method": {"name": "r²SCAN, with Löwdin's projections of the states", "program": "our DFT code", "known_error": "In our tests on 61 crystals, our DFT code and VASP agreed within 0.05 eV on a centre and 1 point on a share nine times in ten, but another choice of orbitals often changes a share by 10 to 60% of itself, and typically moves a centre by 0.1 eV, or by 0.3 for an early metal's d and 0.7 for a metal's p."}, "notes": ["Our DFT code projects the states on free atoms' orbitals, made orthogonal by Löwdin's method, and our own script averages over energy, so counts and shares are approximate.", "A shell's centre is the mean energy of the middle 80% of its filled states, over all its element's atoms, and its marks are the means around their 10% and 90% points. Its count includes its share of the bonds, so a formally empty shell has one too.", "What a shell has below the lowest energy that is counted, as in the 2s bands of N, O and F, is left out, so its count can be short.", "r²SCAN puts Gd's filled 4f states about 3 eV too high, and its empty ones too low.", "Energies are from the valence-band top, and states are counted down to −12 eV. A shell may have gaps between its marks, so its centre is a mean and needn't be a level. Weight in a distant band can pull a mark far out, and the centre too.", "The shares of the highest filled and the lowest empty state are means over any states that are degenerate with them. Those within 0.3 eV can differ, since a flatter band nearby can outweigh that state.", "The rest of the states lies in shells that aren't named, such as most elements' outer s, or in no orbital, as between the atoms. Most metals' empty p shells aren't projected on, so their neighbours' counts and shares take in part of that weight.", "The d shells of Gd and Y are wide enough to take in part of the neighbours' states, so their weight in the filled states can be too high.", "These states are calculated without spin–orbit coupling, which would split Gd 4f.", "The remaining notes are on the crystal's structure and ground state.", "The gap in r²SCAN is typically 20 to 30% too narrow, by our tests.", "r²SCAN can choose the wrong magnetic order, or give one to a crystal that really has none."], "caution": "The crystal's structure or ground state is in some doubt; see the notes after the results.", "structure": {"cell": {"a": 9.192, "b": 6.925, "c": 9.192, "beta": 97.77}, "sites": [["Gd", "2a", -0.0001, 0, 0], ["Y", "2a", 0.1247, 0, 0.6245], ["Y", "2a", 0.4999, 0, 0.5002], ["Y", "2a", 0.6251, 0, 0.1257], ["P", "2a", 0.2513, 0, 0.2512], ["P", "2a", 0.3756, 0, 0.8737], ["P", "2a", 0.7485, 0, 0.749], ["P", "2a", 0.8742, 0, 0.3764], ["O", "2a", 0.2091, 0, 0.8808], ["O", "2a", 0.2433, 0, 0.4176], ["O", "2a", 0.383, 0, 0.7073], ["O", "2a", 0.4179, 0, 0.2433], ["O", "2a", 0.7077, 0, 0.3839], ["O", "2a", 0.7399, 0, 0.9154], ["O", "2a", 0.8813, 0, 0.2098], ["O", "2a", 0.9148, 0, 0.7402], ["O", "4b", 0.1692, 0.3255, 0.6698], ["O", "4b", 0.1726, 0.1751, 0.1724], ["O", "4b", 0.4548, 0.1733, 0.9541], ["O", "4b", 0.4542, 0.3258, 0.4552]], "relaxed_in": "r²SCAN", "starting_structure": "a guess, made by putting other elements into another crystal's structure, and relaxing or resizing it with learned potentials"}, "values": {"filled_shells": {"Gd 5d": {"electrons_per_atom": 1.2, "centre_eV": -3.34, "lower_mark_eV": -6.2, "upper_mark_eV": -1.0}, "Gd 4f": {"electrons_per_atom": 7.1, "centre_eV": -1.93, "lower_mark_eV": -2.3, "upper_mark_eV": -1.4}, "Y 4d": {"electrons_per_atom": 1.1, "centre_eV": -3.32, "lower_mark_eV": -6.2, "upper_mark_eV": -1.0}, "P 3p": {"electrons_per_atom": 1.0, "centre_eV": -5.02, "lower_mark_eV": -5.5, "upper_mark_eV": -3.2}, "O 2p": {"electrons_per_atom": 5.0, "centre_eV": -2.59, "lower_mark_eV": -5.8, "upper_mark_eV": -0.5}}, "shares_within_0.3_eV_of_the_valence_band_top_percent": {"O 2p": 97, "Gd 4f": 1, "the rest": 1}, "shares_within_0.3_eV_of_the_conduction_band_bottom_percent": {"Gd 4f": 98, "O 2p": 1, "the rest": 1}, "shares_of_the_highest_filled_state_percent": {"O 2p": 99, "the rest": 1}, "shares_of_the_lowest_empty_state_percent": {"Gd 4f": 98, "the rest": 1}, "other_spins_edge_below_the_valence_band_top_eV": 0.0, "other_spins_edge_above_the_conduction_band_bottom_eV": 1.3, "top_and_bottom_have_opposite_spins": true}, "ground_state": {"method": "r²SCAN", "program": "our DFT code", "energy_above_hull_meV_per_atom": 1, "magnetic_order": "ferromagnetic", "kind_of_order_is_decided_in_this_method": false}, "notes_on_the_results": {"notes": ["The remaining notes are on the crystal's structure and ground state.", "The magnetic order is undecided, since the lowest states are too close to rank with confidence."]}, "run_times": {"this_property": ["Our DFT code, r²SCAN single point with density of states (24 atoms, 75 k-points, 600-point k-mesh for the density of states, spin-polarised): 2.7 min on 16 vCPUs (AMD EPYC)."]}}